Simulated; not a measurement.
{"reaction": "Pt(CH2CHCH2)2 + SiH4 → PtH(CH2CHCH2)2(SiH3)", "what": "Oxidative addition in the gas: the metal inserts into the Si–H bond of SiH4.", "abbreviations": {"CH2CHCH2": "allyl"}, "about": "One reaction of two uncharged molecules in the gas. The first is a precursor for atomic layer or chemical vapour deposition, a fragment of one or the product of its earlier exchanges, and the other a co-reactant, etchant, by-product or radical that it may meet. Such reactions run where doses overlap, and are only analogues of those on a surface. The reaction was listed by rule, so the same pair may react faster in another way, and its molecules may never have been made. Each is taken as a monomer, though some, such as BH3 and many of Al's, dimerise. Formulas show which atoms are joined, and no multiple bonds.", "method": {"program": "PySCF 2.15.1, in Gaussian basis sets with density fitting. Elements beyond Kr have scalar-relativistic core potentials, and lighter ones no relativity.", "search": "The learned potential OrbMol-v2 searched each molecule's shapes, conformers and spins. It sought the path from random guesses with the bonds half made, and by drawing the free molecules together, and followed each saddle down on both sides. Isomers of one complex are taken to interconvert freely.", "structures": "The lowest few forms of each molecule and the lowest path's saddles were relaxed in ωB97X-D3(BJ), in def2-TZVP with def2-SVP on C and H. So were that path's intermediates, and the reactants' complex and the deepest one where the potential binds them by over 34 kJ/mol, in one whole spin. That functional also gave the harmonic vibrations (by finite differences), the dipoles, the Mayer bond orders and the Hirshfeld charges, whose free atoms are spherical, spin-restricted Hartree–Fock ones.", "energies": "Single points on those structures in def2-TZVPD, with no counterpoise correction. ωB97M-V is the main method, and each molecule has the spin that is lowest in it. Open shells are unrestricted, and so is a singlet saddle, pair's complex or molecule with a partly filled d shell, where ωB97X-D3(BJ) finds that lower. Those states were tested for stability only in that functional, from which the others start. The d⁰ molecules of Cr, Ru and Os were tested too, unless a doubt says otherwise, but are taken as open shells only where all four functionals prefer that by 8 kJ/mol or more, since exact exchange favours it. Other singlet molecules are restricted and untested. r²SCAN has no exact exchange, and usually puts barriers too low. Spin–orbit coupling is left out, but for the levels of free O, OH and halogen atoms, which are from separate first-order PBE0 runs in our DFT code.", "CCSD(T)": "On restricted Hartree–Fock orbitals with a frozen core, in def2-TZVPP, plus MP2's change on going to def2-QZVPP. It isn't extrapolated to a complete basis. Transition metals' outer s and p shells, and the d shells of Ga to Br and In to I, are correlated in these valence bases with no counterpoise correction, which overbinds their saddles and complexes (by up to 26 kJ/mol, or 39%, in a few tests in MP2).", "thermal_terms": "Ideal gases at 1 bar, of rigid rotors with unscaled harmonic vibrations, each in one conformer. The entropy of modes under about 100 cm⁻¹ is damped by Grimme's formula. All the methods share these terms.", "rates": "Transition-state theory from the free reactants over each saddle, with Eckart's tunnelling. That is in series with their meeting, as hard spheres 5 Å across, and with the products' parting, by detailed balance with such a meeting (or for a single product, with its falling apart at kT/h). They're forward rates, in the limit of high pressure, with any complex in a steady state. An error of 10 kJ/mol changes one eightfold at 300 °C. The shared entropies' error can be tenfold too, and isn't in the spread."}, "known_errors": ["Against measurements on small molecules, ωB97M-V missed three of our five marks. Its reaction enthalpies are off by 7 kJ/mol on average (8%) in 27 cases with no transition metal, which passed, and by 20 (24%) in 14 with one, which missed. Its 16 rates of abstraction are off threefold on average, which passed. Its 12 other rates are off twentyfold, and their changes between like cases by 106%, which missed. The worst are its only two of transition metals: Ti(NMe2)4 with NH3 is ten million times too slow, for no known reason, and Fe(CO)4 with H2, which changes spin, 20,000 times too fast. Its 20 activation energies are off by 7 kJ/mol (42%), which missed. In that order CCSD(T), which lacks that Ti case, is off by 6%, 16%, elevenfold, eightfold and 21%. Four more cases have no calculated rate. Nearly all the rates are of silanes and germanes, and none is of Mo, W, Ru, Rh or Ir, nor of an exchange between centres, a silylation, an addition to an oxo or a transfer of O.", "In 47 random cases with a rate, most of them small, a separate search from other random starts gave one over ten times higher in 1 (2%), by 300,000 times, and over ten times lower in 2.", "DFT refines only the potential's lowest saddle for a stage, unless that fails. "], "molecules": {"Pt(CH2CHCH2)2": {"spin": "singlet", "charges_e": ["Pt +0.27"], "dipole_D": 0.32, "symmetry_number": 2}, "SiH4": {"spin": "singlet", "reacting_bonds": ["Si–H 1.48 Å, order 0.96"], "charges_e": ["Si +0.29"], "dipole_D": 0.0, "symmetry_number": 12}, "PtH(CH2CHCH2)2(SiH3)": {"spin": "singlet", "reacting_bonds": ["Pt–Si 2.33 Å, order 0.89", "Pt–H 1.58 Å, order 0.78"], "charges_e": ["Pt +0.34"], "dipole_D": 3.28, "symmetry_number": 1}}, "the_parted_bond_in_the_product": "Si–H 2.46 Å, order 0.14", "reaction_enthalpy_at_298_K_kJ_mol": {"ωB97M-V": -12.0, "PW6B95-D3(BJ)": -3.0, "PBE0-D3(BJ)": -18.2, "r²SCAN-D4": -24.2, "CCSD(T)": -15.7, "range": "21.2 kJ/mol, 145% of their mean size", "signs": "agree"}, "of_which_zero_point_kJ_mol": 9.5, "reaction_entropy_at_298_K_J_mol_K": -130.3, "ωB97M-V_reaction_free_energy_at_1_bar_kJ_mol": {"100 °C": 37.1, "200 °C": 50.6, "300 °C": 64.0, "400 °C": 77.2}, "paths": [{"whole_spin": "singlet", "tries": 208, "path": "The lowest found. A lower one may exist.", "stages": [{"saddle_between": "the reactants' complex and the product, by descents in DFT", "imaginary_mode_cm-1": "93i", "enthalpy_over_the_free_reactants_at_298_K_kJ_mol": {"ωB97M-V": 30.8, "PW6B95-D3(BJ)": 34.8, "PBE0-D3(BJ)": 26.4, "r²SCAN-D4": 29.2, "CCSD(T)": 33.1, "range": "8.4 kJ/mol, 27% of their mean size", "signs": "agree"}, "of_which_zero_point_kJ_mol": 5.5, "entropy_at_298_K_J_mol_K": -136.9, "parting": ["Si–H 1.54 Å, order 0.78"], "forming": ["Pt–Si 2.80 Å, order 0.25", "Pt–H 1.89 Å, order 0.18"], "charge_on_the_first_reactants_atoms_e": 0.05, "structure_Å": "Pt 0.00 0.00 0.00; C -0.21 2.15 -0.21; H -0.73 2.39 -1.14; H 0.65 2.79 0.00; C -0.98 1.66 0.89; H -0.68 1.86 1.93; C -1.98 0.68 0.60; H -2.57 0.78 -0.31; H -2.50 0.19 1.43; C 2.10 -0.56 -0.18; H 2.88 0.20 -0.06; H 2.20 -1.18 -1.08; C 1.52 -1.14 0.98; H 1.78 -0.76 1.97; C 0.40 -2.00 0.82; H -0.14 -2.34 1.71; H 0.39 -2.70 -0.02; Si -0.37 0.04 -2.78; H -0.54 -0.93 -3.90; H -1.48 1.02 -2.86; H 0.94 0.69 -2.95; H -0.57 -0.89 -1.56"}]}], "rates": {"°C": [100, 200, 300, 400], "log10_rate_constant_cm3_per_molecule_and_s": {"ωB97M-V": [-17.9, -16.8, -16.1, -15.6], "PW6B95-D3(BJ)": [-18.5, -17.3, -16.5, -15.9], "PBE0-D3(BJ)": [-17.3, -16.4, -15.7, -15.2], "r²SCAN-D4": [-17.7, -16.7, -16.0, -15.4], "CCSD(T)": [-18.2, -17.1, -16.3, -15.7], "range": [1.2, 0.9, 0.8, 0.7]}, "ωB97M-V_log10_chance_per_collision": [-8.5, -7.5, -6.8, -6.3], "ωB97M-V_limited_at_300_°C_by": "a saddle", "ωB97M-V_tunnelling_factor_at_the_highest_saddle": [1.0, 1.0, 1.0, 1.0]}, "doubts": ["A single product has to lose its energy in collisions, so at a reactor's low pressure the rate can be far lower, or the product may fall apart in another way."], "run_times": ["search over shapes, conformers and spins, with the learned potential OrbMol-v2, 3 runs (5 to 22 atoms): 13 to 179 s each on 4 vCPUs (AMD EPYC, Intel Xeon).", "ωB97X-D3(BJ) relaxations and vibrations, and single points in four functionals, in PySCF, 2 runs (17 to 22 atoms): 759 to 1,814 s each on 8 vCPUs (AMD EPYC).", "ωB97X-D3(BJ) relaxations and vibrations, and single points in four functionals, in PySCF (5 atoms): 24 s on 4 vCPUs (AMD EPYC).", "search for a reaction's path, with the learned potential OrbMol-v2, 2 runs (22 atoms): 1,014 to 1,243 s each on 16 vCPUs (AMD EPYC).", "ωB97X-D3(BJ) saddle search and vibrations, and single points in four functionals, in PySCF (22 atoms): 4,243 s on 8 vCPUs (Intel Xeon).", "CCSD(T) in a triple-zeta basis, and MP2 in that and a quadruple-zeta one, in PySCF, 3 runs (17 to 22 atoms): 2,247 to 9,550 s each on 32 vCPUs (AMD EPYC, Intel Xeon).", "CCSD(T) in a triple-zeta basis, and MP2 in that and a quadruple-zeta one, in PySCF (5 atoms): 38 s on 4 vCPUs (AMD EPYC)."]}